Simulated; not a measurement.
{"reaction": "MoOF4 + Si(NH2)3 → MoOF3 + SiF(NH2)3", "site": "Si(NH2)3 stands for a K centre, which is a threefold Si with an unpaired electron. The surface is silicon nitride.", "what": "Abstraction. It breaks Mo–F, and makes Si–F.", "about": "In area-selective deposition, unwanted growth often starts at a few sites or flaws of the surface that should stay bare. This is one first reaction at such a site, of a precursor, a fragment of one, an inhibitor, a co-reactant or a by-product. The second reactant is a small molecule that stands for one site of a surface, and its other groups only cap the bonds that would go on into the solid. It's free in the gas, so it lacks the solid's stiffness, crowding and neighbouring sites, and a cap that bends round and binds can set a value or a trend. Each molecule is taken as a monomer, though some dimerise, as many of Al's do. The entropies and rates are those of two free molecules, so they don't give a chance of sticking to a surface. The reaction was listed by rule, so the same pair may react faster in another way, and its molecules may never have been made. A complex may be held by a cap, and needn't be the lowest. Formulas show which atoms were joined at the start, and no multiple bonds.", "method": {"program": "PySCF 2.15.1, in Gaussian basis sets with density fitting. Elements beyond Kr have scalar-relativistic core potentials, and lighter ones no relativity.", "search": "The learned potential OrbMol-v2 searched each molecule's shapes, conformers and spins. It sought the path from random guesses with the bonds half made, and by drawing the free molecules together, and followed each saddle down on both sides. Isomers of one complex are taken to interconvert freely.", "structures": "The lowest few forms of each molecule and the lowest path's saddles were relaxed in ωB97X-D3(BJ), in def2-TZVP with def2-SVP on C and H. So were that path's intermediates, and the reactants' complex and the deepest one where the potential binds them by over 34 kJ/mol, in one whole spin. That functional also gave the harmonic vibrations (by finite differences), the dipoles, the Mayer bond orders and the Hirshfeld charges, whose free atoms are spherical, spin-restricted Hartree–Fock ones.", "energies": "Single points on those structures in def2-TZVPD, with no counterpoise correction. ωB97M-V is the main method, and each molecule has the spin that is lowest in it. Open shells are unrestricted, and so is a singlet saddle, pair's complex or molecule with a partly filled d shell, where ωB97X-D3(BJ) finds that lower. Those states were tested for stability only in that functional, from which the others start. The d⁰ molecules of Cr, Ru and Os were tested too, unless a doubt says otherwise, but are taken as open shells only where all four functionals prefer that by 8 kJ/mol or more, since exact exchange favours it. Other singlet molecules are restricted and untested. r²SCAN has no exact exchange, and usually puts barriers too low. Spin–orbit coupling is left out, but for the levels of free O, OH and halogen atoms, which are from separate first-order PBE0 runs in our DFT code.", "CCSD(T)": "On restricted Hartree–Fock orbitals with a frozen core, in def2-TZVPP, plus MP2's change on going to def2-QZVPP. It isn't extrapolated to a complete basis. Transition metals' outer s and p shells, and the d shells of Ga to Br and In to I, are correlated in these valence bases with no counterpoise correction, which overbinds their saddles and complexes (by up to 26 kJ/mol, or 39%, in a few tests in MP2).", "thermal_terms": "Ideal gases at 1 bar, of rigid rotors with unscaled harmonic vibrations, each in one conformer. The entropy of modes under about 100 cm⁻¹ is damped by Grimme's formula. All the methods share these terms.", "rates": "Transition-state theory from the free reactants over each saddle, with Eckart's tunnelling. That is in series with their meeting, as hard spheres 5 Å across, and with the products' parting, by detailed balance with such a meeting (or for a single product, with its falling apart at kT/h). They're forward rates, in the limit of high pressure, with any complex in a steady state. An error of 10 kJ/mol changes one eightfold at 300 °C. The shared entropies' error can be tenfold too, and isn't in the spread."}, "known_errors": ["Against measurements on small molecules, ωB97M-V missed three of our five marks. Its reaction enthalpies are off by 7 kJ/mol on average (8%) in 27 cases with no transition metal, which passed, and by 20 (24%) in 14 with one, which missed. Its 16 rates of abstraction are off threefold on average, which passed. Its 12 other rates are off twentyfold, and their changes between like cases by 106%, which missed. The worst are its only two of transition metals: Ti(NMe2)4 with NH3 is ten million times too slow, for no known reason, and Fe(CO)4 with H2, which changes spin, 20,000 times too fast. Its 20 activation energies are off by 7 kJ/mol (42%), which missed. In that order CCSD(T), which lacks that Ti case, is off by 6%, 16%, elevenfold, eightfold and 21%. Four more cases have no calculated rate. Nearly all the rates are of silanes and germanes, and none is of Mo, W, Ru, Rh or Ir, nor of an exchange between centres, a silylation, an addition to an oxo or a transfer of O.", "In 47 random cases with a rate, most of them small, a separate search from other random starts gave one over ten times higher in 1 (2%), by 300,000 times, and over ten times lower in 2.", "DFT refines only the potential's lowest saddle for a stage, unless that fails. ", "No site's model was checked against a measurement on a surface. So a small difference between two sites may be chance."], "molecules": {"MoOF4": {"spin": "singlet", "reacting_bonds": ["Mo–F 1.84 Å, order 0.90"], "charges_e": ["Mo +1.13"], "dipole_D": 0.24, "symmetry_number": 4}, "Si(NH2)3": {"spin": "doublet", "dipole_D": 0.23, "symmetry_number": 3}, "MoOF3": {"spin": "doublet", "charges_e": ["Mo +1.05"], "dipole_D": 1.41, "symmetry_number": 1}, "SiF(NH2)3": {"spin": "singlet", "reacting_bonds": ["Si–F 1.61 Å, order 1.09"], "charges_e": ["Si +0.50"], "dipole_D": 2.21, "symmetry_number": 1}}, "reaction_enthalpy_at_298_K_kJ_mol": {"ωB97M-V": -276.6, "PW6B95-D3(BJ)": -256.7, "PBE0-D3(BJ)": -241.0, "r²SCAN-D4": -199.3, "CCSD(T)": -264.1, "range": "77.3 kJ/mol, 31% of their mean size", "signs": "agree"}, "of_which_zero_point_kJ_mol": 1.7, "reaction_entropy_at_298_K_J_mol_K": 23.9, "ωB97M-V_reaction_free_energy_at_1_bar_kJ_mol": {"100 °C": -285.3, "200 °C": -287.4, "300 °C": -289.4, "400 °C": -291.3}, "paths": [{"whole_spin": "doublet", "tries": 76, "path": "The lowest found. A lower one may exist.", "stages": [{"no_barrier": "On the potential the free reactants can fall together into the products' complex with no barrier. ωB97X-D3(BJ) single points at 19 places on that approach, from +5 to -405 kJ/mol over those molecules in their lowest spins, show none over 4 kJ/mol, though one between two of them wouldn't show, and that functional and basis tend to bind more than ωB97M-V does."}], "lowest_complexes_found": [{"what": "the products' complex", "enthalpy_over_the_free_reactants_at_298_K_kJ_mol": {"ωB97M-V": -444.3, "PW6B95-D3(BJ)": -423.4, "PBE0-D3(BJ)": -405.2, "r²SCAN-D4": -364.3, "range": "80.0 kJ/mol, 20% of their mean size", "signs": "agree"}, "entropy_at_298_K_J_mol_K": -183.7, "parting": ["Mo–F 4.34 Å, order 0.00"], "forming": ["Si–F 1.59 Å, order 1.18"], "other_bonds_between_the_two": ["Mo–N 2.54 Å, order 0.26", "Mo–N 2.23 Å, order 0.46"], "charge_on_the_first_reactants_atoms_e": -0.56, "spin_on_them": 0.98}]}], "rates": {"no_saddle": "The methods enter only by the reaction's free energy, so their agreement says nothing of the rate's error.", "°C": [100, 200, 300, 400], "log10_rate_constant_cm3_per_molecule_and_s": {"hard spheres": [-9.5, -9.5, -9.4, -9.4]}, "ωB97M-V_log10_chance_per_collision": [0.0, 0.0, 0.0, 0.0], "ωB97M-V_limited_at_300_°C_by": "the reactants' meeting, so this is only a ceiling, and the need to line up can make the real rate far lower"}, "doubts": ["Some of these results are doubtful; see the notes after them."], "notes_on_the_results": {"doubts": ["The pair has a bound form at -444 kJ/mol in ωB97M-V, far under both the free reactants and the products. Unless only a cap holds that, the molecule may stay on the site instead, or react in another way.", "At 100 °C and 1 bar a complex's free energy in ωB97M-V is 90 kJ/mol under both the free reactants' and the products'. So once collisions have cooled it the pair can be held there, and the products may come far more slowly than this rate, which counts only free reactants."]}, "run_times": ["search over shapes, conformers and spins, with the learned potential OrbMol-v2, 4 runs (5 to 11 atoms): 19 to 51 s each on 4 vCPUs (AMD EPYC, Intel Xeon).", "ωB97X-D3(BJ) relaxations and vibrations, and single points in four functionals, in PySCF, 3 runs (6 to 11 atoms): 175 to 205 s each on 8 vCPUs (AMD EPYC, Intel Xeon).", "ωB97X-D3(BJ) relaxations and vibrations, and single points in four functionals, in PySCF (5 atoms): 422 s on 16 vCPUs (AMD EPYC).", "search for a reaction's path, with the learned potential OrbMol-v2 (16 atoms): 551 s on 16 vCPUs (AMD EPYC).", "ωB97X-D3(BJ) single points along a path, in PySCF (16 atoms): 2,659 s on 16 vCPUs (AMD EPYC).", "ωB97X-D3(BJ) relaxation of a complex, its vibrations, and single points in four functionals, in PySCF (16 atoms): 2,102 s on 16 vCPUs (AMD EPYC).", "CCSD(T) in a triple-zeta basis, and MP2 in that and a quadruple-zeta one, in PySCF, 4 runs (5 to 11 atoms): 344 to 1,350 s each on 8 vCPUs (AMD EPYC, Intel Xeon)."]}